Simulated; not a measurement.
{"formula": "Na2Cd2PoO6", "space_group": "C2/m", "property": "band gap", "method": {"name": "HSE06, without phonons or spin–orbit coupling, but for the values that name the coupling", "program": "dft", "known_error": "In our tests on 31 oxides and halides of Zn, Cd, Ga, In, Ge, Sn or Sb, HSE06's gap was nearly always narrower than the measured one, by 0.55 eV on average."}, "notes": ["The change that spin–orbit coupling makes to the gap is from HSE06 made self-consistent with it.", "Coordinates of k are in the reciprocal axes of the conventional cell.", "The remaining notes are on the crystal's structure and ground state.", "Nearly all the compounds of Po from which the hull is built are copies of like elements' compounds, so a missing competing phase is likelier than usual."], "values": {"band_gap_eV": 2.2, "gap_type": "indirect", "valence_top_at": "zone-boundary point k = (0, 1, 0)", "conduction_bottom_at": "Γ", "least_direct_gap_eV": 2.28, "least_direct_gap_at": "Γ", "band_gap_with_spin_orbit_eV": 2.23, "least_direct_gap_with_spin_orbit_eV": 2.31}, "structure": {"cell": {"a": 5.864, "b": 9.744, "c": 5.848, "beta": 110.48}, "sites": [["Na", "4g", 0, 0.1765, 0], ["Cd", "4h", 0, 0.3383, 0.5], ["Po", "2c", 0, 0, 0.5], ["O", "4i", 0.2179, 0, 0.2907], ["O", "8j", 0.2151, 0.1543, 0.7118]], "relaxed_in": "r²SCAN", "starting_structure": "a guess, made by putting other elements into another crystal's structure, with its cell estimated from like compounds, by learned potentials and a fit to DFT's volumes"}, "ground_state": {"method": "r²SCAN", "program": "dft", "energy_above_hull_meV_per_atom": 12, "band_gap_eV": 1.2, "band_gap_with_spin_orbit_eV": 1.22, "magnetic_order": "none"}, "run_times": {"this_property": ["HSE06 single point with band energies, 2 runs (11 atoms): 11 s (3×3×3 k-mesh, bands at 1 k-point) and 48 s (100 k-points, bands at 7 k-points) on 16 vCPUs (Intel Xeon).", "HSE06+SOC single point with band energies (11 atoms, 3×3×3 k-mesh, bands at 1 k-point): 2.2 min on 16 vCPUs (Intel Xeon).", "Together these used 50 vCPU-minutes."]}}